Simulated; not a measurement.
{"property": "nucleation of a metal on a surface: a small cluster, flat against heaped", "metal": "Ag", "atoms": 6, "substrate": "monolayer WSe₂", "series": ["Ag clusters on monolayer WSe₂, by the number of atoms", "Clusters of 6 atoms on monolayer WSe₂, by the metal", "Clusters of 6 Ag atoms, by the substrate"], "slab": "It's one free-standing layer. Its cell has 48 atoms.", "method": "Plane-wave PAW DFT, with a dipole correction, a 2×2 k-mesh and 0.03 eV of Gaussian smearing, from which the energies are extrapolated to none. r²SCAN+rVV10 (cutoff 450 eV) chose the structures. PBEsol (420 eV) and rev-vdW-DF2 (420 eV) relaxed those again wherever they give a value, with no wider search. Each of these has its own lattice constant. HSE06+D3(BJ) (420 eV) gives single points on r²SCAN+rVV10's structures. In the DFT code each final energy had a search for lower electronic states with collinear spins, which doesn't try every magnetic order. There is no spin–orbit, zero-point or thermal term, and no vibrations were calculated. The free atom is in each method's lowest state, which needn't be the real atom's.", "search": "The learned potentials PET-MAD-S v1.6.0 and PET-OMat-S v1.0.0 (with D3) and a third one relaxed 490 random, grown and altered starts, and any that split or came within 4.3 Å of its periodic image was dropped. r²SCAN+rVV10 at 450 eV on a 1×1 k-mesh shifted off Γ began to relax 19 of their low structures, and went on with 8, of which 4 had the full settings. A potential also chose some of the relaxations' steps, but every structure here ends on DFT's own forces (at most 0.06 eV/Å, or 0.08 in the other relaxed methods).", "definitions": "A cluster is heaped if an atom sits on top of others, or stands over 1.2 Å above one and clearly further from the slab, so an upright one counts. Any other is called flat, and can be tilted, puckered or even three-dimensional. Either may be a saddle. One under which a bond of the slab has parted counts apart, as reacted. Reactions, alloying and defects weren't searched for. But for their difference, the energies are of the lower of flat and heaped, and a positive binding is a gain.", "known_errors": "This method missed our own marks against measurements. In r²SCAN+rVV10, dimers' binding on metals had a median error of 47% (0.09 eV; always guessing the measured median gives 34%), too strong in 6 of 14, with the right sign in 10 of 11 changes over 0.1 eV. Lone atoms' binding, nearly all on metals, had a median error of 26% (0.53 eV; always guessing the measured median gives 15%), too strong in 21 of 26, with the right sign in 48 of 62 changes over 0.1 eV. Whether the flat cluster of six is the lower gave the observed wetting in 50 of 59 pairs, and wrongly said 'wets' in 9 and 'does not wet' in 0, while guessing that metals alone are wetted gets 50. No nitride, silica or passivated face was among these. A search of twice the effort from another seed, on 25 random pairs of this sort, ended over 0.1 eV lower for 8 of 129 structures and as much higher for 1 (by at most 1.2 eV, or 11% of that one's binding against free atoms). It found 6 forms that the first hadn't, and missed 3. With a denser mesh (and a metal one layer thicker) or a wider sheet, the binding per atom of 12 clusters of four against free atoms moved by at most 0.09 eV (2%). Heaped less flat moved by at most 0.11 eV (10% of its mean size), but for one case whose new search missed the lowest heap, by 2.0 eV.", "doubts": ["Some of these results are doubtful; see the notes after them."], "note": "Its flat form's atoms differ in height by 0.9 Å, so that form isn't a level layer.", "energies_eV": {"heaped less flat, for the whole cluster (positive if flat is lower)": {"r²SCAN+rVV10": -0.23, "PBEsol": -0.25, "rev-vdW-DF2": -0.12, "HSE06+D3(BJ)": -0.17}, "binding per atom, against lone adatoms": {"r²SCAN+rVV10": 1.21, "PBEsol": 1.21, "rev-vdW-DF2": 1.12, "HSE06+D3(BJ)": 1.09}, "binding of the last atom, against a lone adatom": {"r²SCAN+rVV10": 2.1, "PBEsol": 2.1, "rev-vdW-DF2": 1.91}, "energy per atom over the bulk metal": {"r²SCAN+rVV10": 1.25, "PBEsol": 1.19, "rev-vdW-DF2": 1.06}, "binding per atom, against free atoms": {"r²SCAN+rVV10": 1.92, "PBEsol": 1.9, "rev-vdW-DF2": 1.7, "HSE06+D3(BJ)": 1.85}, "binding against two clusters, of 4 and 2 atoms": {"r²SCAN+rVV10": 2.33, "PBEsol": 2.24, "rev-vdW-DF2": 1.94, "HSE06+D3(BJ)": 2.08}, "binding against two clusters, of 3 and 3 atoms": {"r²SCAN+rVV10": 2.71, "PBEsol": 2.6, "rev-vdW-DF2": 2.41}}, "agreement_on_the_sign": {"heaped less flat, for the whole cluster (positive if flat is lower)": "all 4 DFT methods agree", "binding per atom, against lone adatoms": "all 4 DFT methods agree"}, "structures_in_r²SCAN+rVV10": {"surface_cell_ang": [[13.2, 0.0], [6.6, 11.43]], "flat": {"shape": "three-dimensional", "raised_atoms": 0, "distances_between_neighbours_ang": [2.66, 2.66, 2.67, 2.67, 2.68, 2.68, 2.73, 2.73, 2.73], "each_atom's_nearest_in_the_slab_ang": ["Se 3.08", "Se 3.42", "Se 2.98", "Se 2.74", "Se 2.71", "Se 2.71"], "heights_over_the_clean_slab's_highest_atom_but_H_ang": [3.08, 3.43, 2.96, 2.57, 2.55, 2.56], "largest_move_of_a_slab_atom_but_H_ang": 0.03, "bader_charge_e": 0.17, "atoms'_Hirshfeld_moments_muB": [0.0, 0.0, 0.0, 0.0, 0.0, 0.0], "moment_of_the_cell_muB": 0.0, "highest_filled_and_lowest_empty_level_on_the_mesh_from_the_vacuum_eV": [-4.94, -3.78], "binding_within_the_cluster_lifted_off_and_frozen_eV": 9.32, "binding_of_that_frozen_cluster_to_the_slab_eV": 1.98, "distance_to_its_periodic_image_ang": 7.9, "atoms_from_its_middle_ang": ["Ag 1.38 -0.78 0.22", "Ag -1.33 -0.75 0.57", "Ag 0.02 1.58 0.10", "Ag 2.66 1.50 -0.29", "Ag -2.62 1.40 -0.31", "Ag -0.10 -2.95 -0.30"], "nearest_slab_atoms_ang": ["Se 0.11 -3.71 -2.89", "Se -3.20 2.03 -2.88", "Se 3.42 2.03 -2.87", "Se 0.11 2.03 -2.84", "Se 1.76 -0.85 -2.84"]}, "heaped": {"shape": "three-dimensional", "raised_atoms": 1, "distances_between_neighbours_ang": [2.69, 2.69, 2.69, 2.69, 2.7, 2.74, 2.74, 2.74, 2.77, 2.78], "each_atom's_nearest_in_the_slab_ang": ["Se 3.89", "Se 2.73", "Se 2.80", "Se 2.73", "Se 2.84", "Se 3.00, Se 3.12, Se 3.15"], "heights_over_the_clean_slab's_highest_atom_but_H_ang": [3.9, 2.63, 2.6, 2.62, 2.59, 2.44], "largest_move_of_a_slab_atom_but_H_ang": 0.03, "bader_charge_e": 0.25, "atoms'_Hirshfeld_moments_muB": [0.0, 0.0, 0.0, 0.0, 0.0, 0.0], "moment_of_the_cell_muB": 0.0, "highest_filled_and_lowest_empty_level_on_the_mesh_from_the_vacuum_eV": [-4.75, -3.74], "binding_within_the_cluster_lifted_off_and_frozen_eV": 9.29, "binding_of_that_frozen_cluster_to_the_slab_eV": 2.25, "distance_to_its_periodic_image_ang": 8.7, "atoms_from_its_middle_ang": ["Ag -0.04 0.02 1.11", "Ag 1.01 -2.10 -0.17", "Ag -1.70 -1.65 -0.19", "Ag 2.31 0.31 -0.18", "Ag 0.45 2.33 -0.20", "Ag -2.03 1.09 -0.36"], "nearest_slab_atoms_ang": ["Se 1.42 -2.69 -2.80", "Se 3.07 0.17 -2.80", "Se -1.91 -2.68 -2.79", "Se 1.39 3.05 -2.79", "Se -3.54 0.18 -2.79", "Se -1.90 3.04 -2.79", "Se -0.24 0.17 -2.77"]}}, "states_in_HSE06+D3(BJ)": {"flat": {"moment_of_the_cell_muB": 0.0, "highest_filled_and_lowest_empty_level_on_the_mesh_from_the_vacuum_eV": [-4.95, -3.53]}, "heaped": {"moment_of_the_cell_muB": 0.0, "highest_filled_and_lowest_empty_level_on_the_mesh_from_the_vacuum_eV": [-4.76, -3.51]}, "clean slab": {"band_edges_from_the_vacuum_on_a_3x3_mesh_through_Gamma_eV": [-5.48, -3.44]}, "D3's_part_of_heaped_less_flat_which_can_jump_with_coordination_eV": -0.11}, "beyond_DFT": "A repeat in the RPA gave no value.", "lone_adatom": {"binding_against_the_free_atom_eV": {"r²SCAN+rVV10": 0.71, "PBEsol": 0.69, "rev-vdW-DF2": 0.59, "HSE06+D3(BJ)": 0.76}, "in_r²SCAN+rVV10": {"each_atom's_nearest_in_the_slab_ang": ["Se 2.88, Se 2.88, Se 2.88"], "heights_over_the_clean_slab's_highest_atom_but_H_ang": [2.17], "largest_move_of_a_slab_atom_but_H_ang": 0.01, "bader_charge_e": 0.12, "atoms'_Hirshfeld_moments_muB": [0.5], "moment_of_the_cell_muB": 1.0, "highest_filled_and_lowest_empty_level_on_the_mesh_from_the_vacuum_eV": [-4.29, -3.78]}}, "free_atom's_unpaired_electrons": {"r²SCAN+rVV10": 1.0, "PBEsol": 1.0, "rev-vdW-DF2": 1.0, "HSE06+D3(BJ)": 1.0}, "bulk_metal_cohesive_energy_eV": {"r²SCAN+rVV10": 3.17, "PBEsol": 3.09, "rev-vdW-DF2": 2.77}, "clean_slab_in_r²SCAN+rVV10": {"band_edges_from_the_vacuum_on_a_3x3_mesh_through_Gamma_eV": [-5.35, -3.64]}, "other_runs": "Those of the lone adatom, the clean slab and the other references are in this pair's record of two atoms, and each smaller cluster's in its own.", "notes_on_the_results": {"doubts": ["The program questioned the state or energy of the flat cluster of 5 in r²SCAN+rVV10 (unconfirmed_state), the heaped cluster of 5 in r²SCAN+rVV10 (unconfirmed_state) and the heaped cluster of 5 in PBEsol (unconfirmed_state)."]}, "run_times": ["relaxations with a learned potential, and not DFT, 5 runs (54 atoms): 1 to 20 s each on one shared H100.", "search for a cluster's structures on the learned potential PET-MAD-S v1.6.0 (54 atoms): 310 s on 8 vCPUs (AMD EPYC).", "search for a cluster's structures on the learned potential PET-OMat-S v1.0.0 (54 atoms): 246 s on 8 vCPUs (AMD EPYC).", "r²SCAN+rVV10 points of a first look at a cluster, in the DFT code, 8 runs (54 atoms): 100 to 181 s each on 8 vCPUs (AMD EPYC).", "r²SCAN+rVV10 points of a first look at a cluster (first steps chosen on PET-MAD-S v1.6.0, corrected to them), in the DFT code, 4 runs (54 atoms): 110 to 159 s each on 8 vCPUs (AMD EPYC).", "r²SCAN+rVV10 points of a first look at a cluster (first steps chosen on PET-OMat-S v1.0.0, corrected to them), in the DFT code, 7 runs (54 atoms): 107 to 150 s each on 8 vCPUs (AMD EPYC).", "r²SCAN+rVV10 points that relax a cluster (first steps chosen on PET-OMat-S v1.0.0, corrected to them), in the DFT code, 3 runs (54 atoms): 48 to 103 s each on 8 vCPUs (AMD EPYC).", "r²SCAN+rVV10 points that relax a cluster, in the DFT code (54 atoms): 31 s on 8 vCPUs (AMD EPYC).", "r²SCAN+rVV10 points that relax a cluster (first steps chosen on PET-MAD-S v1.6.0, corrected to them), in the DFT code (54 atoms): 155 s on 8 vCPUs (AMD EPYC).", "r²SCAN+rVV10 points that relax a cluster, with the search for lower states (first steps chosen on PET-OMat-S v1.0.0, corrected to them), in the DFT code (54 atoms): 434 s on 16 vCPUs (AMD EPYC).", "r²SCAN+rVV10 points that relax a cluster, with the search for lower states (first steps chosen on PET-MAD-S v1.6.0, corrected to them), in the DFT code, 2 runs (54 atoms): 384 to 452 s each on 16 vCPUs (AMD EPYC).", "r²SCAN+rVV10 points that relax a cluster, with the search for lower states, in the DFT code (54 atoms): 463 s on 16 vCPUs (AMD EPYC).", "PBEsol points that relax a cluster, with the search for lower states (first steps chosen on PET-OMat-S v1.0.0, corrected to them), in the DFT code (54 atoms): 99 s on 16 vCPUs (AMD EPYC).", "rev-vdW-DF2 points that relax a cluster, with the search for lower states (first steps chosen on PET-OMat-S v1.0.0, corrected to them), in the DFT code (54 atoms): 144 s on 16 vCPUs (AMD EPYC).", "HSE06+D3(BJ) single point of a cluster on its slab, with the search for lower states, in the DFT code (54 atoms): 47 s on one H100.", "r²SCAN+rVV10 single points of a cluster lifted off its slab, with the search for lower states, in the DFT code, 2 runs (6 atoms): 46 s each on 8 vCPUs (AMD EPYC).", "PBEsol points that relax a cluster, with the search for lower states (first steps chosen on PET-MAD-S v1.6.0, corrected to them), in the DFT code (54 atoms): 186 s on 16 vCPUs (AMD EPYC).", "rev-vdW-DF2 points that relax a cluster, with the search for lower states (first steps chosen on PET-MAD-S v1.6.0, corrected to them), in the DFT code (54 atoms): 141 s on 16 vCPUs (AMD EPYC).", "HSE06+D3(BJ) single point of a cluster on its slab, with the search for lower states, in the DFT code (54 atoms): 47 s on one H200.", "RPA single points on PBEsol's orbitals in the DFT code, with no result as it ran out of memory: 1,842 s on one H100.", "RPA single points on PBEsol's orbitals in the DFT code, with no result as it ran out of memory: 164 s on 4 vCPUs (Intel Xeon)."]}